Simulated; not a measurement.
{"material": "P-3m1 Ge₂Sb₂Te₅(0001) on F-43m ZnS(110)", "family": "junctions of semiconductors and insulators", "design": {"substrate": "ZnS", "film": "Ge2Sb2Te5", "fit": 1}, "method": "One abrupt interface between two stoichiometric slabs in vacuum, at 0 K, with the film strained to the substrate. Indices are on the axes of each space group's standard setting. Each crystal was relaxed beforehand in r²SCAN+rVV10 in VASP. The learned potential PET-MAD ranked its faces and endings, and with D3 chose the arrangement, and but for magnetic metals and some other magnets set the film's thinning and inner displacements and each slab's far face, which DFT holds as they are. r²SCAN+rVV10 in our DFT code (PAW, 480 eV, dipole correction) relaxed up to 6 Å on each side of the interface, and the same atoms of each slab alone, for up to three pairs of endings. The values are those of the pair with the highest work of separation less the cost of its two cuts, which is the potential's less what the bare slabs gain in DFT. Band edges are those of the unstrained bulk crystals in HSE06, plus any spin–orbit shift from r²SCAN in VASP, lined up by the atoms' potentials in each slab's middle, and followed to the interface along any field there.", "check_against_measurements": {"summary": "The valence offsets were compared with published measurements on 103 pairs, whatever face was measured, and the conduction offsets on 40, many of them derived from measured gaps. They were 0.91 and 0.93 eV off (root mean square). Half of the valence offsets were within 0.38 eV, but 19 missed by over 1 eV, and the worst by 3.9 eV. Sorted afterwards, those with a face that is said to be made neutral by a partly filled plane, or with a warning of a field, did no better than predicting no change, and those with a gap of over 6 eV were about 1.2 eV off. The work and the dipole are unchecked. About a fifth of the library was added after this comparison: most of its magnets, ordered alloys and semimetals, every crystal of over 24 atoms, and those with Pr, Nd or a noble gas.", "properties": {"valence offset": {"bar": "missed, with a mean error in a change of 0.92 eV, against a bar of 0.35 and 1.76 for predicting no change", "least_change_taken_as_resolved": "0.95 eV"}, "conduction offset": {"bar": "missed, with a mean error in a change of 0.70 eV, against a bar of 0.35 and 1.42 for predicting no change", "least_change_taken_as_resolved": "0.95 eV"}}}, "known_limit": "Our DFT code often warns that a k-mesh, which is shifted off Γ, lacks the crystal's symmetry. For 107 bulk crystals with that warning, the HSE06 gaps were within 0.1 eV of VASP's. Its effect on the slabs is untested.", "warnings": ["Spin–orbit coupling may close or invert Ge₂Sb₂Te₅'s gap, which these edges don't allow for, so they may be out by a few tenths of an eV.", "Ge₂Sb₂Te₅ is a small ordered cell, which stands for a crystal whose mixed atoms are usually disordered. Its gap and band edges may differ from a random one's by a few tenths of an eV.", "Nothing tests how far the two crystals would react in time, or whether this interface could be grown. Other faces, endings or oxygen contents can give very different values."], "substrate": {"formula": "ZnS", "space_group": "F-43m", "lattice_lengths_A": [5.37, 5.37, 5.37], "face": "(110)", "cells_in_the_ending": 1, "outer_planes_before_relaxing": "ZnS, ZnS at 1.9 Å", "on_the_relaxed_bare_face": "each element's outermost atom lies at a depth of 0.0 Å for S and 0.6 Å for Zn", "hse06_gap_eV": 3.4, "r2scan_rvv10_gap_without_spin_orbit_coupling_eV": 2.7, "spin_orbit_coupling_included": true, "bare_ionisation_energy_eV": 6.79, "bare_electron_affinity_eV": 3.39}, "film": {"formula": "Ge2Sb2Te5", "space_group": "P-3m1", "lattice_lengths_A": [4.243, 4.243, 17.33], "face": "(0001)", "cells_in_the_ending": 1, "outer_planes_before_relaxing": "Te, Sb at 1.7 Å", "on_the_relaxed_bare_face": "each element's outermost atom lies at a depth of 0.0 Å for Te, 1.7 Å for Sb and 5.3 Å for Ge", "note": "The lattice lengths are the unstrained crystal's, and the bare levels the strained film's.", "hse06_gap_eV": 0.33, "r2scan_rvv10_gap_without_spin_orbit_coupling_eV": 0.37, "spin_orbit_coupling_included": true, "bare_ionisation_energy_eV": 4.81, "bare_electron_affinity_eV": 4.48}, "fit": "5 cells of Ge₂Sb₂Te₅(0001) on 4 of ZnS(110), with [1-100] along [1-10], in 81.6 Å² and 170 atoms; the film is strained by +3.3% and +1.2% in the plane and −2.2% along its normal", "values": {"valence_offset_eV": 1.58, "conduction_offset_eV": -1.49, "work_of_separation_J_per_m2": 0.28, "shortest_distance_across_A": 3.13, "interface_dipole_eV": -0.41, "alignment": "straddling (type I), with the lower conduction edge in Ge₂Sb₂Te₅ and the higher valence edge in Ge₂Sb₂Te₅"}, "standard_errors": {}, "definitions": {"valence_offset_eV": "The film's valence edge less the substrate's.", "conduction_offset_eV": "The film's conduction edge less the substrate's.", "work_of_separation_J_per_m2": "The energy to part the interface into two relaxed slabs, with the film still strained.", "shortest_distance_across_A": "The shortest distance between an atom of the substrate and one of the film.", "interface_dipole_eV": "How far joining raises the film's levels against the substrate's, from where a common vacuum level puts them."}, "search": ["the learned potential PET-MAD, with D3's dispersion, relaxed 32 placings, and has a work of separation of 0.28 J/m² for this one", "ZnS ends, before relaxing and in one cell of its face, in ZnS, ZnS at 1.9 Å", "Ge₂Sb₂Te₅ ends, before relaxing and in one cell of its face, in Te, Sb at 1.7 Å"], "other_endings": [], "bonding": "shortest distance across 3.13 Å (Te–Zn, the film's atom first); contacts within 1.17 times their covalent radii and 0.7 Å of both atoms' shortest: none", "structure": {"cell_A": [[-7.595, 0.0, 0.0], [-3.798, -10.741, 0.0], [0.0, 0.0, 64.0]], "symbols": "Zn S Zn S Zn S Zn S Zn S Zn S Zn S Zn S Zn S Zn S Zn S Zn S Zn S Zn S Zn S Zn S Zn S Zn S Zn S Zn S Zn S Zn S Zn S Zn S Zn S Zn S Zn S Zn S Zn S Zn S Zn S Zn S Zn S Zn S Zn S Zn S Zn S Zn S Zn S Zn S Te Sb Te Ge Te Ge Te Sb Te Te Sb Te Ge Te Ge Te Sb Te Te Sb Te Ge Te Ge Te Sb Te Te Sb Te Ge Te Ge Te Sb Te Te Sb Te Ge Te Ge Te Sb Te Te Sb Te Ge Te Ge Te Sb Te Te Sb Te Ge Te Ge Te Sb Te Te Sb Te Ge Te Ge Te Sb Te Te Sb Te Ge Te Ge Te Sb Te Te Sb Te Ge Te Ge Te Sb Te", "substrate_atoms": 80, "positions_from_the_learned_potential_A": [[-5.7, -2.3, 7.09], [-3.8, -1.25, 6.52], [-7.59, -5.37, 8.46], [-5.7, -4.03, 8.56], [-5.7, -2.67, 10.47], [-7.59, -1.32, 10.42], [-3.8, -0.0, 12.34], [-5.7, -4.03, 12.34], [-5.7, -2.69, 14.24], [-3.8, -1.34, 14.24], [-7.6, -5.37, 16.14], [-5.7, -4.03, 16.14], [-5.7, -2.69, 18.04], [-7.6, -1.34, 18.04], [-7.6, -5.38, 19.93], [-5.7, -4.02, 19.94], [-5.71, -2.69, 21.87], [-7.6, -1.34, 21.84], [-7.6, -5.11, 23.47], [-5.7, -3.94, 23.81], [-1.9, -2.3, 7.09], [-7.6, -1.25, 6.52], [-3.8, -5.37, 8.46], [-1.9, -4.03, 8.56], [-1.9, -2.67, 10.47], [-3.8, -1.32, 10.42], [-0.0, -0.0, 12.34], [-1.9, -4.03, 12.34], [-1.9, -2.69, 14.24], [-7.6, -1.34, 14.24], [-3.8, -5.37, 16.14], [-1.9, -4.03, 16.14], [-1.9, -2.69, 18.04], [-3.8, -1.34, 18.04], [-3.8, -5.36, 19.9], [-1.9, -4.02, 19.94], [-1.89, -2.7, 21.87], [-3.8, -1.35, 21.82], [-3.8, -5.03, 23.31], [-1.91, -3.94, 23.81], [-5.7, -7.67, 7.09], [-3.8, -6.62, 6.52], [-3.8, -0.0, 8.46], [-5.7, -9.4, 8.56], [-5.7, -8.05, 10.47], [-7.59, -6.69, 10.42], [-3.8, -5.37, 12.34], [-5.7, -9.4, 12.34], [-5.7, -8.06, 14.24], [-3.8, -6.71, 14.24], [-3.8, 0.0, 16.14], [-5.7, -9.4, 16.14], [-5.7, -8.06, 18.04], [-7.6, -6.71, 18.04], [-7.6, -10.74, 19.91], [-5.7, -9.39, 19.94], [-5.69, -8.07, 21.87], [-7.6, -6.73, 21.85], [-7.6, -10.4, 23.33], [-5.69, -9.31, 23.81], [-9.5, -7.67, 7.09], [-7.6, -6.62, 6.52], [-7.59, -0.0, 8.46], [-9.49, -9.4, 8.56], [-9.49, -8.05, 10.47], [-3.8, -6.69, 10.42], [-7.6, -5.37, 12.34], [-9.49, -9.4, 12.34], [-9.49, -8.06, 14.24], [-7.6, -6.71, 14.24], [0.0, 0.0, 16.14], [-9.49, -9.4, 16.14], [-9.49, -8.06, 18.04], [-3.8, -6.71, 18.04], [-3.8, -10.74, 19.93], [-9.5, -9.39, 19.94], [-9.51, -8.07, 21.87], [-3.8, -6.72, 21.8], [-3.8, -10.52, 23.52], [-9.51, -9.31, 23.81], [-2.7, -5.52, 57.48], [-9.12, -7.7, 55.81], [-3.92, -7.67, 53.84], [-2.8, -5.58, 52.19], [-8.96, -7.66, 50.5], [-4.07, -7.73, 48.81], [-2.66, -5.52, 47.19], [-9.08, -7.71, 45.18], [-3.92, -7.68, 43.53], [-2.7, -5.53, 40.51], [-9.1, -7.71, 38.86], [-3.93, -7.68, 36.86], [-2.8, -5.58, 35.25], [-8.96, -7.66, 33.56], [-4.07, -7.73, 31.86], [-2.59, -5.5, 30.18], [-9.05, -7.71, 28.24], [-3.84, -7.59, 26.55], [-6.5, -3.37, 57.48], [-5.32, -5.55, 55.81], [-7.72, -5.52, 53.84], [-6.6, -3.43, 52.19], [-5.17, -5.52, 50.5], [-7.87, -5.58, 48.81], [-6.46, -3.38, 47.19], [-5.28, -5.57, 45.18], [-7.72, -5.53, 43.53], [-6.5, -3.38, 40.51], [-5.3, -5.56, 38.86], [-7.73, -5.53, 36.86], [-6.6, -3.43, 35.25], [-5.17, -5.52, 33.56], [-7.87, -5.58, 31.86], [-6.44, -3.38, 30.26], [-5.23, -5.57, 28.23], [-7.65, -5.63, 26.56], [-10.29, -9.82, 57.48], [-5.32, -1.25, 55.81], [-7.72, -1.23, 53.84], [-10.4, -9.87, 52.19], [-5.17, -1.22, 50.5], [-7.87, -1.28, 48.81], [-10.26, -9.82, 47.19], [-5.28, -1.27, 45.18], [-7.72, -1.23, 43.53], [-10.3, -9.83, 40.51], [-5.3, -1.26, 38.86], [-7.73, -1.23, 36.86], [-10.4, -9.87, 35.25], [-5.17, -1.22, 33.56], [-7.87, -1.28, 31.86], [-10.23, -9.8, 30.25], [-5.26, -1.26, 28.25], [-7.63, -1.19, 26.47], [-2.7, -1.23, 57.48], [-1.52, -3.4, 55.81], [-3.92, -3.38, 53.84], [-2.8, -1.28, 52.19], [-1.37, -3.37, 50.5], [-4.07, -3.43, 48.81], [-2.66, -1.23, 47.19], [-1.48, -3.42, 45.18], [-3.92, -3.38, 43.53], [-2.7, -1.23, 40.51], [-1.51, -3.41, 38.86], [-3.93, -3.38, 36.86], [-2.8, -1.28, 35.25], [-1.37, -3.37, 33.56], [-4.07, -3.43, 31.86], [-2.58, -1.23, 30.16], [-1.46, -3.4, 28.22], [-3.87, -3.31, 26.64], [-6.5, -7.67, 57.48], [-5.32, -9.85, 55.81], [-7.72, -9.82, 53.84], [-6.6, -7.72, 52.19], [-5.17, -9.81, 50.5], [-7.87, -9.87, 48.81], [-6.46, -7.67, 47.19], [-5.28, -9.86, 45.18], [-7.72, -9.83, 43.53], [-6.5, -7.68, 40.51], [-5.3, -9.86, 38.86], [-7.73, -9.82, 36.86], [-6.6, -7.72, 35.25], [-5.17, -9.81, 33.56], [-7.87, -9.87, 31.86], [-6.4, -7.67, 30.2], [-5.2, -9.86, 28.21], [-7.65, -9.9, 26.67]], "relaxed_positions_A": [[-5.7, -2.3, 7.09], [-3.8, -1.25, 6.52], [-7.59, -5.37, 8.46], [-5.7, -4.03, 8.56], [-5.7, -2.67, 10.47], [-7.59, -1.32, 10.42], [-3.8, 0.0, 12.34], [-5.7, -4.03, 12.34], [-5.7, -2.69, 14.24], [-3.8, -1.34, 14.24], [-7.6, -5.37, 16.14], [-5.7, -4.03, 16.14], [-5.7, -2.69, 18.04], [-7.6, -1.34, 18.04], [-7.6, -5.38, 19.93], [-5.7, -4.02, 19.94], [-5.71, -2.69, 21.87], [-7.6, -1.34, 21.84], [-7.6, -5.11, 23.47], [-5.7, -3.94, 23.81], [-1.9, -2.3, 7.09], [-7.6, -1.25, 6.52], [-3.8, -5.37, 8.46], [-1.9, -4.03, 8.56], [-1.9, -2.67, 10.47], [-3.8, -1.32, 10.42], [0.0, 0.0, 12.34], [-1.9, -4.03, 12.34], [-1.9, -2.69, 14.24], [-7.6, -1.34, 14.24], [-3.8, -5.37, 16.14], [-1.9, -4.03, 16.14], [-1.9, -2.69, 18.04], [-3.8, -1.34, 18.04], [-3.8, -5.36, 19.9], [-1.9, -4.02, 19.94], [-1.89, -2.7, 21.87], [-3.8, -1.35, 21.82], [-3.8, -5.03, 23.31], [-1.91, -3.94, 23.81], [-5.7, -7.67, 7.09], [-3.8, -6.62, 6.52], [-3.8, -0.0, 8.46], [-5.7, -9.4, 8.56], [-5.7, -8.05, 10.47], [-7.59, -6.69, 10.42], [-3.8, -5.37, 12.34], [-5.7, -9.4, 12.34], [-5.7, -8.06, 14.24], [-3.8, -6.71, 14.24], [-3.8, 0.0, 16.14], [-5.7, -9.4, 16.14], [-5.7, -8.06, 18.04], [-7.6, -6.71, 18.04], [-7.6, -10.74, 19.91], [-5.7, -9.39, 19.94], [-5.69, -8.07, 21.87], [-7.6, -6.73, 21.85], [-7.6, -10.4, 23.33], [-5.69, -9.31, 23.81], [-9.5, -7.67, 7.09], [-7.6, -6.62, 6.52], [-7.59, -0.0, 8.46], [-9.49, -9.4, 8.56], [-9.49, -8.05, 10.47], [-3.8, -6.69, 10.42], [-7.6, -5.37, 12.34], [-9.49, -9.4, 12.34], [-9.49, -8.06, 14.24], [-7.6, -6.71, 14.24], [0.0, 0.0, 16.14], [-9.49, -9.4, 16.14], [-9.49, -8.06, 18.04], [-3.8, -6.71, 18.04], [-3.8, -10.74, 19.93], [-9.5, -9.39, 19.94], [-9.51, -8.07, 21.87], [-3.8, -6.72, 21.8], [-3.8, -10.52, 23.52], [-9.51, -9.31, 23.81], [-2.7, -5.52, 57.48], [-9.12, -7.7, 55.81], [-3.92, -7.67, 53.84], [-2.8, -5.58, 52.19], [-8.96, -7.66, 50.5], [-4.07, -7.73, 48.81], [-2.66, -5.52, 47.19], [-9.08, -7.71, 45.18], [-3.92, -7.68, 43.53], [-2.7, -5.53, 40.51], [-9.1, -7.71, 38.86], [-3.93, -7.68, 36.86], [-2.8, -5.58, 35.25], [-8.96, -7.66, 33.56], [-4.07, -7.73, 31.86], [-2.59, -5.5, 30.18], [-9.05, -7.71, 28.24], [-3.84, -7.59, 26.55], [-6.5, -3.37, 57.48], [-5.32, -5.55, 55.81], [-7.72, -5.52, 53.84], [-6.6, -3.43, 52.19], [-5.17, -5.52, 50.5], [-7.87, -5.58, 48.81], [-6.46, -3.38, 47.19], [-5.28, -5.57, 45.18], [-7.72, -5.53, 43.53], [-6.5, -3.38, 40.51], [-5.3, -5.56, 38.86], [-7.73, -5.53, 36.86], [-6.6, -3.43, 35.25], [-5.17, -5.52, 33.56], [-7.87, -5.58, 31.86], [-6.44, -3.38, 30.26], [-5.23, -5.57, 28.23], [-7.65, -5.63, 26.56], [-10.29, -9.82, 57.48], [-5.32, -1.25, 55.81], [-7.72, -1.23, 53.84], [-10.4, -9.87, 52.19], [-5.17, -1.22, 50.5], [-7.87, -1.28, 48.81], [-10.26, -9.82, 47.19], [-5.28, -1.27, 45.18], [-7.72, -1.23, 43.53], [-10.3, -9.83, 40.51], [-5.3, -1.26, 38.86], [-7.73, -1.23, 36.86], [-10.4, -9.87, 35.25], [-5.17, -1.22, 33.56], [-7.87, -1.28, 31.86], [-10.23, -9.8, 30.25], [-5.26, -1.26, 28.25], [-7.63, -1.19, 26.47], [-2.7, -1.23, 57.48], [-1.52, -3.4, 55.81], [-3.92, -3.38, 53.84], [-2.8, -1.28, 52.19], [-1.37, -3.37, 50.5], [-4.07, -3.43, 48.81], [-2.66, -1.23, 47.19], [-1.48, -3.42, 45.18], [-3.92, -3.38, 43.53], [-2.7, -1.23, 40.51], [-1.51, -3.41, 38.86], [-3.93, -3.38, 36.86], [-2.8, -1.28, 35.25], [-1.37, -3.37, 33.56], [-4.07, -3.43, 31.86], [-2.58, -1.23, 30.16], [-1.46, -3.4, 28.22], [-3.87, -3.31, 26.64], [-6.5, -7.67, 57.48], [-5.32, -9.85, 55.81], [-7.72, -9.82, 53.84], [-6.6, -7.72, 52.19], [-5.17, -9.81, 50.5], [-7.87, -9.87, 48.81], [-6.46, -7.67, 47.19], [-5.28, -9.86, 45.18], [-7.72, -9.83, 43.53], [-6.5, -7.68, 40.51], [-5.3, -9.86, 38.86], [-7.73, -9.82, 36.86], [-6.6, -7.72, 35.25], [-5.17, -9.81, 33.56], [-7.87, -9.87, 31.86], [-6.4, -7.67, 30.2], [-5.2, -9.86, 28.21], [-7.65, -9.9, 26.67]], "largest_force_eV_per_A": 0.07}, "run_times": ["structure search with the learned potential PET-MAD and D3 (170 atoms): 161 s on 16 vCPUs (AMD EPYC).", "r²SCAN+rVV10 potentials and edges of a bulk crystal in our DFT code, 2 runs (2 to 9 atoms): 4 to 9 s each on 16 vCPUs (AMD EPYC).", "HSE06 band edges of a bulk crystal in our DFT code, 2 runs (2 to 9 atoms): 9 to 17 s each on 16 vCPUs (AMD EPYC, Intel Xeon).", "r²SCAN+rVV10 relaxation of a slab in our DFT code, 3 runs (80 to 170 atoms): 122 to 211 s each on 16 vCPUs (Intel Xeon).", "r²SCAN+rVV10 single point of a slab in our DFT code, 3 runs (80 to 170 atoms): 34 to 312 s each on 16 vCPUs (AMD EPYC, Intel Xeon)."]}